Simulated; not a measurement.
{"material": "Fm-3m Ar(111) on R-3 YI₃(0001)", "family": "junctions of semiconductors and insulators", "design": {"substrate": "YI3", "film": "Ar", "fit": 1}, "method": "One abrupt interface between two stoichiometric slabs in vacuum, at 0 K, with the film strained to the substrate. Indices are on the axes of each space group's standard setting. Each crystal was relaxed beforehand in r²SCAN+rVV10 in VASP. The learned potential PET-MAD ranked its faces and endings, and with D3 chose the arrangement, and but for magnetic metals and some other magnets set the film's thinning and inner displacements and each slab's far face, which DFT holds as they are. r²SCAN+rVV10 in our DFT code (PAW, 480 eV, dipole correction) relaxed up to 6 Å on each side of the interface, and the same atoms of each slab alone, for up to three pairs of endings. The values are those of the pair with the highest work of separation less the cost of its two cuts, which is the potential's less what the bare slabs gain in DFT. Band edges are those of the unstrained bulk crystals in HSE06, plus any spin–orbit shift from r²SCAN in VASP, lined up by the atoms' potentials in each slab's middle, and followed to the interface along any field there.", "check_against_measurements": {"summary": "The valence offsets were compared with published measurements on 103 pairs, whatever face was measured, and the conduction offsets on 40, many of them derived from measured gaps. They were 0.91 and 0.93 eV off (root mean square). Half of the valence offsets were within 0.38 eV, but 19 missed by over 1 eV, and the worst by 3.9 eV. Sorted afterwards, those with a face that is said to be made neutral by a partly filled plane, or with a warning of a field, did no better than predicting no change, and those with a gap of over 6 eV were about 1.2 eV off. The work and the dipole are unchecked. About a fifth of the library was added after this comparison: most of its magnets, ordered alloys and semimetals, every crystal of over 24 atoms, and those with Pr, Nd or a noble gas.", "properties": {"valence offset": {"bar": "missed, with a mean error in a change of 0.92 eV, against a bar of 0.35 and 1.76 for predicting no change", "least_change_taken_as_resolved": "0.95 eV"}, "conduction offset": {"bar": "missed, with a mean error in a change of 0.70 eV, against a bar of 0.35 and 1.42 for predicting no change", "least_change_taken_as_resolved": "0.95 eV"}}}, "known_limit": "Our DFT code often warns that a k-mesh, which is shifted off Γ, lacks the crystal's symmetry. For 107 bulk crystals with that warning, the HSE06 gaps were within 0.1 eV of VASP's. Its effect on the slabs is untested.", "warnings": ["Nothing tests how far the two crystals would react in time, or whether this interface could be grown. Other faces, endings or oxygen contents can give very different values."], "caution": "Some of these results are doubtful; see the notes after them.", "substrate": {"formula": "YI3", "space_group": "R-3", "lattice_lengths_A": [7.508, 7.508, 20.867], "face": "(0001)", "cells_in_the_ending": 1, "outer_planes_before_relaxing": "I₃, Y₂ at 1.8 Å", "on_the_relaxed_bare_face": "each element's outermost atom lies at a depth of 0.0 Å for I and 1.7 Å for Y", "hse06_gap_eV": 3.38, "r2scan_rvv10_gap_without_spin_orbit_coupling_eV": 3.11, "spin_orbit_coupling_included": true, "bare_ionisation_energy_eV": 6.66, "bare_electron_affinity_eV": 3.28}, "film": {"formula": "Ar", "space_group": "Fm-3m", "lattice_lengths_A": [5.176, 5.176, 5.176], "face": "(111)", "cells_in_the_ending": 1, "outer_planes_before_relaxing": "Ar, Ar at 3.0 Å", "note": "The lattice lengths are the unstrained crystal's, and the bare levels the strained film's.", "hse06_gap_eV": 10.41, "r2scan_rvv10_gap_without_spin_orbit_coupling_eV": 9.53, "spin_orbit_coupling_included": false, "bare_ionisation_energy_eV": 10.91, "bare_electron_affinity_eV": 0.5}, "fit": "4 cells of Ar(111) on 1 of YI₃(0001), with [01-1] along [1-210], in 48.8 Å² and 52 atoms; the film is strained by +2.6% and +2.6% in the plane and −2.0% along its normal", "values": {"valence_offset_eV": -4.24, "conduction_offset_eV": 2.79, "work_of_separation_J_per_m2": 0.1, "shortest_distance_across_A": 3.99, "interface_dipole_eV": 0.0, "alignment": "straddling (type I), with the lower conduction edge in YI₃ and the higher valence edge in YI₃"}, "standard_errors": {}, "definitions": {"valence_offset_eV": "The film's valence edge less the substrate's.", "conduction_offset_eV": "The film's conduction edge less the substrate's.", "work_of_separation_J_per_m2": "The energy to part the interface into two relaxed slabs, with the film still strained.", "shortest_distance_across_A": "The shortest distance between an atom of the substrate and one of the film.", "interface_dipole_eV": "How far joining raises the film's levels against the substrate's, from where a common vacuum level puts them."}, "search": ["the learned potential PET-MAD, with D3's dispersion, relaxed 32 placings, and has a work of separation of 0.07 J/m² for this one", "YI₃ ends, before relaxing and in one cell of its face, in I₃, Y₂ at 1.8 Å"], "other_endings": [], "bonding": "shortest distance across 3.99 Å (Ar–I, the film's atom first); contacts within 1.17 times their covalent radii and 0.7 Å of both atoms' shortest: none", "structure": {"cell_A": [[7.508, 0.0, 0.0], [-3.754, 6.502, 0.0], [0.0, 0.0, 53.76]], "symbols": "I I I Y Y I I I I I I Y Y I I I I I I Y Y I I I Ar Ar Ar Ar Ar Ar Ar Ar Ar Ar Ar Ar Ar Ar Ar Ar Ar Ar Ar Ar Ar Ar Ar Ar Ar Ar Ar Ar", "substrate_atoms": 24, "positions_from_the_learned_potential_A": [[-1.29, 6.43, 7.28], [2.46, 4.4, 7.28], [-1.17, 2.16, 7.28], [3.75, 6.5, 9.04], [-0.01, 4.33, 9.03], [-2.47, 4.4, 10.79], [1.29, 6.43, 10.79], [1.17, 2.17, 10.79], [2.47, 4.27, 14.24], [6.22, 2.23, 14.24], [2.58, 0.01, 14.24], [-0.0, 4.33, 15.98], [3.75, 2.17, 16.0], [1.28, 2.23, 17.75], [-2.46, 4.27, 17.75], [1.18, 6.5, 17.75], [6.2, 2.15, 21.2], [2.44, 0.11, 21.2], [2.55, 4.38, 21.2], [3.73, 2.21, 22.95], [7.48, 0.05, 22.95], [5.02, 0.12, 24.71], [1.26, 2.15, 24.7], [4.9, 4.38, 24.71], [3.37, 4.84, 46.48], [5.25, 3.75, 43.45], [-2.26, 5.96, 40.37], [3.37, 4.88, 37.44], [5.25, 3.79, 34.51], [1.51, 1.61, 31.47], [7.19, 0.43, 28.44], [1.49, 1.59, 46.48], [3.37, 0.5, 43.45], [3.37, 2.71, 40.37], [1.5, 1.63, 37.44], [3.37, 0.54, 34.51], [3.42, 4.83, 31.49], [1.58, 3.77, 28.45], [-0.38, 4.84, 46.48], [1.49, 3.75, 43.45], [1.5, 5.96, 40.37], [-0.38, 4.88, 37.44], [1.5, 3.79, 34.51], [5.26, 1.51, 31.49], [3.34, 0.43, 28.46], [5.25, 1.59, 46.48], [7.12, 0.5, 43.45], [-0.38, 2.71, 40.37], [5.25, 1.63, 37.44], [7.13, 0.54, 34.51], [-0.33, 4.82, 31.52], [5.35, 3.61, 28.59]], "relaxed_positions_A": [[-1.29, 6.43, 7.28], [2.46, 4.4, 7.28], [-1.17, 2.16, 7.28], [3.75, 6.5, 9.04], [-0.01, 4.33, 9.03], [-2.47, 4.4, 10.79], [1.29, 6.43, 10.79], [1.17, 2.17, 10.79], [2.47, 4.27, 14.24], [6.22, 2.23, 14.24], [2.58, 0.01, 14.24], [0.0, 4.33, 15.98], [3.75, 2.17, 16.0], [1.28, 2.23, 17.75], [-2.46, 4.27, 17.75], [1.18, 6.5, 17.75], [6.2, 2.15, 21.2], [2.44, 0.11, 21.2], [2.55, 4.38, 21.2], [3.73, 2.21, 22.95], [7.48, 0.05, 22.95], [5.02, 0.12, 24.71], [1.26, 2.15, 24.7], [4.9, 4.38, 24.71], [3.37, 4.84, 46.48], [5.25, 3.75, 43.45], [-2.26, 5.96, 40.37], [3.37, 4.88, 37.44], [5.25, 3.79, 34.51], [1.51, 1.61, 31.47], [7.19, 0.43, 28.44], [1.49, 1.59, 46.48], [3.37, 0.5, 43.45], [3.37, 2.71, 40.37], [1.5, 1.63, 37.44], [3.37, 0.54, 34.51], [3.42, 4.83, 31.49], [1.58, 3.77, 28.45], [-0.38, 4.84, 46.48], [1.49, 3.75, 43.45], [1.5, 5.96, 40.37], [-0.38, 4.88, 37.44], [1.5, 3.79, 34.51], [5.26, 1.51, 31.49], [3.34, 0.43, 28.46], [5.25, 1.59, 46.48], [7.12, 0.5, 43.45], [-0.38, 2.71, 40.37], [5.25, 1.63, 37.44], [7.13, 0.54, 34.51], [-0.33, 4.82, 31.52], [5.35, 3.61, 28.59]], "largest_force_eV_per_A": 0.057}, "notes_on_the_results": {"warnings": ["The joined cell has rearranged, moving an atom of Ar in Ar by 2.2 Å, and another search could end elsewhere.", "Alone, the slab of Ar has rearranged, moving an atom of Ar by 2.2 Å, much as in the joined cell. Its bare levels are that slab's, and the work is measured against it."]}, "run_times": ["structure search with the learned potential PET-MAD and D3 (52 atoms): 171 s on 16 vCPUs (AMD EPYC).", "r²SCAN+rVV10 potentials and edges of a bulk crystal in our DFT code, 2 runs (1 to 8 atoms): 7 to 9 s each on 16 vCPUs (AMD EPYC, Intel Xeon).", "HSE06 band edges of a bulk crystal in our DFT code, 2 runs (1 to 8 atoms): 5 to 19 s each on 16 vCPUs (AMD EPYC, Intel Xeon).", "r²SCAN+rVV10 relaxation of a slab in our DFT code, 3 runs (24 to 52 atoms): 19 to 83 s each on 16 vCPUs (AMD EPYC, Intel Xeon).", "r²SCAN+rVV10 single point of a slab in our DFT code, 3 runs (24 to 52 atoms): 21 to 126 s each on 16 vCPUs (AMD EPYC, Intel Xeon)."]}